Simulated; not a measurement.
{"formula": "RaIn2O4", "space_group": "P2_1/m", "property": "orbital make-up of the electronic states", "method": {"name": "r²SCAN, with Löwdin's projections of the states", "program": "our DFT code", "known_error": "In our tests on 61 crystals, our DFT code and VASP agreed within 0.05 eV on a centre and 1 point on a share nine times in ten, but another choice of orbitals often changes a share by 10 to 60% of itself, and typically moves a centre by 0.1 eV, or by 0.3 for an early metal's d and 0.7 for a metal's p."}, "notes": ["Our DFT code projects the states on free atoms' orbitals, made orthogonal by Löwdin's method, and our own script averages over energy, so counts and shares are approximate.", "A shell's centre is the mean energy of the middle 80% of its filled states, over all its element's atoms, and its marks are the means around their 10% and 90% points. Its count includes its share of the bonds, so a formally empty shell has one too.", "What a shell has below the lowest energy that is counted, as in the 2s bands of N, O and F, is left out, so its count can be short.", "Energies are from the valence-band top, and states are counted down to −12 eV, or −17 for In 5s. A shell may have gaps between its marks, so its centre is a mean and needn't be a level. Weight in a distant band can pull a mark far out, and the centre too.", "The shares of the highest filled and the lowest empty state are means over any states that are degenerate with them. Those within 0.3 eV can differ, since a flatter band nearby can outweigh that state.", "The empty d shell of Ra is projected on for the shares, and not for the counts.", "The d shell of Ra is wide enough to take in part of the neighbours' states, so its weight in the filled states can be too high.", "These states are calculated without spin–orbit coupling, which would split In 5p.", "The remaining notes are on the crystal's structure and ground state.", "Nearly all the compounds of Ra from which the hull is built are copies of like elements' compounds, so a missing competing phase is likelier than usual.", "The gap of an oxide of Zn, Cd, In or tetravalent Sn in r²SCAN is often half the real one."], "caution": "Some of these results are doubtful; see the notes after them.", "values": {"filled_shells": {"In 5s": {"electrons_per_atom": 0.6, "centre_eV": -4.28, "lower_mark_eV": -5.5, "upper_mark_eV": -2.8}, "In 5p": {"electrons_per_atom": 0.7, "centre_eV": -2.54, "lower_mark_eV": -5.1, "upper_mark_eV": -1.2}, "O 2p": {"electrons_per_atom": 5.1, "centre_eV": -1.5, "lower_mark_eV": -4.0, "upper_mark_eV": -0.3}}, "shares_within_0.3_eV_of_the_valence_band_top_percent": {"O 2p": 93, "Ra 6d": 1, "the rest": 6}, "shares_within_0.3_eV_of_the_conduction_band_bottom_percent": {"In 5s": 25, "O 2p": 11, "In 5p": 1, "Ra 6d": 1, "the rest": 62}, "shares_of_the_highest_filled_state_percent": {"O 2p": 94, "the rest": 6}, "shares_of_the_lowest_empty_state_percent": {"In 5s": 25, "O 2p": 8, "the rest": 67}}, "structure": {"cell": {"a": 6.413, "b": 4.39, "c": 8.253, "beta": 101.1}, "sites": [["Ra", "2e", 0.2303, 0.25, 0.4245], ["In", "2e", 0.3464, 0.25, 0.8716], ["In", "2e", 0.8447, 0.25, 0.8926], ["O", "2e", 0.0412, 0.25, 0.7028], ["O", "2e", 0.1454, 0.25, 0.068], ["O", "2e", 0.5608, 0.25, 0.6979], ["O", "2e", 0.637, 0.25, 0.0683]], "relaxed_in": "r²SCAN", "starting_structure": "a guess, made by putting other elements into another crystal's structure, with its cell estimated from like compounds, by learned potentials and a fit to DFT's volumes"}, "ground_state": {"method": "r²SCAN", "program": "our DFT code", "energy_above_hull_meV_per_atom": 0, "magnetic_order": "none"}, "notes_on_the_results": {"notes": ["The rest of the states lies in shells that aren't named, such as most elements' outer s, or in no orbital, as between the atoms. At the conduction-band bottom it is so large that the named shells are a poor description. Most metals' empty p shells aren't projected on, so their neighbours' counts and shares take in part of that weight."]}, "run_times": {"this_property": ["Our DFT code, r²SCAN single point with density of states, 2 runs (14 atoms, 72 k-points, 819-point k-mesh for the density of states): 40 to 50 s each on 16 vCPUs (Intel Xeon).", "Of these, the runs added for the analysis of the shells (methods run: r²SCAN) used 13 vCPU-minutes.", "Of these, the runs added for the analysis of the band edges (methods run: r²SCAN) used 11 vCPU-minutes.", "A calculation may also rest on runs that weren't added for it."]}}